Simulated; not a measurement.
{"reaction": "Hf(MeCp)2(CH3)2 + HOSiH2OSiH2OH → Hf(OSiH2OSiH2OH)(MeCp)(CH3)2 + MeCpH", "site": "HOSiH2OSiH2OH stands for a pair of neighbouring silanols. The surface is silica.", "what": "Exchange. It was sought as a relay, in which the first OH binds to the molecule's centre and gives its H to the second OH, which gives its own to the ligand.", "abbreviations": {"MeCpH": "1-methylcyclopentadiene, C6H8", "MeCp": "methylcyclopentadienyl, C6H7"}, "about": "In area-selective deposition, unwanted growth often starts at a few sites or flaws of the surface that should stay bare. This is one first reaction at such a site, of a precursor, a fragment of one, an inhibitor, a co-reactant or a by-product. The second reactant is a small molecule that stands for one site of a surface, and its other groups only cap the bonds that would go on into the solid. It's free in the gas, so it lacks the solid's stiffness, crowding and neighbouring sites, and a cap that bends round and binds can set a value or a trend. Each molecule is taken as a monomer, though some dimerise, as many of Al's do. The entropies and rates are those of two free molecules, so they don't give a chance of sticking to a surface. The reaction was listed by rule, so the same pair may react faster in another way, and its molecules may never have been made. A complex may be held by a cap, and needn't be the lowest. Formulas show which atoms were joined at the start, and no multiple bonds.", "method": {"program": "PySCF 2.15.1, in Gaussian basis sets with density fitting. Elements beyond Kr have scalar-relativistic core potentials, and lighter ones no relativity.", "search": "The learned potential OrbMol-v2 searched each molecule's shapes, conformers and spins. It sought the path from random guesses with the bonds half made, and by drawing the free molecules together, and followed each saddle down on both sides. Isomers of one complex are taken to interconvert freely.", "structures": "The lowest few forms of each molecule and the lowest path's saddles were relaxed in ωB97X-D3(BJ), in def2-TZVP with def2-SVP on C and H. So were that path's intermediates, and the reactants' complex and the deepest one where the potential binds them by over 34 kJ/mol, in one whole spin. That functional also gave the harmonic vibrations (by finite differences), the dipoles, the Mayer bond orders and the Hirshfeld charges, whose free atoms are spherical, spin-restricted Hartree–Fock ones.", "energies": "Single points on those structures in def2-TZVPD, with no counterpoise correction. ωB97M-V is the main method, and each molecule has the spin that is lowest in it. Open shells are unrestricted, and so is a singlet saddle, pair's complex or molecule with a partly filled d shell, where ωB97X-D3(BJ) finds that lower. Those states were tested for stability only in that functional, from which the others start. The d⁰ molecules of Cr, Ru and Os were tested too, unless a doubt says otherwise, but are taken as open shells only where all four functionals prefer that by 8 kJ/mol or more, since exact exchange favours it. Other singlet molecules are restricted and untested. r²SCAN has no exact exchange, and usually puts barriers too low. Spin–orbit coupling is left out, but for the levels of free O, OH and halogen atoms, which are from separate first-order PBE0 runs in our DFT code.", "thermal_terms": "Ideal gases at 1 bar, of rigid rotors with unscaled harmonic vibrations, each in one conformer. The entropy of modes under about 100 cm⁻¹ is damped by Grimme's formula. All the methods share these terms."}, "known_errors": ["Against measurements on small molecules, ωB97M-V missed three of our five marks. Its reaction enthalpies are off by 7 kJ/mol on average (8%) in 27 cases with no transition metal, which passed, and by 20 (24%) in 14 with one, which missed. Its 16 rates of abstraction are off threefold on average, which passed. Its 12 other rates are off twentyfold, and their changes between like cases by 106%, which missed. The worst are its only two of transition metals: Ti(NMe2)4 with NH3 is ten million times too slow, for no known reason, and Fe(CO)4 with H2, which changes spin, 20,000 times too fast. Its 20 activation energies are off by 7 kJ/mol (42%), which missed. In that order CCSD(T), which lacks that Ti case, is off by 6%, 16%, elevenfold, eightfold and 21%. Four more cases have no calculated rate. Nearly all the rates are of silanes and germanes, and none is of Mo, W, Ru, Rh or Ir, nor of an exchange between centres, a silylation, an addition to an oxo or a transfer of O.", "In 47 random cases with a rate, most of them small, a separate search from other random starts gave one over ten times higher in 1 (2%), by 300,000 times, and over ten times lower in 2.", "DFT refines only the potential's lowest saddle for a stage, unless that fails. ", "No site's model was checked against a measurement on a surface. So a small difference between two sites may be chance."], "molecules": {"Hf(MeCp)2(CH3)2": {"spin": "singlet", "reacting_bonds": ["Hf–C 2.49 Å, order 0.36; summed over that group's 5 donor atoms, 1.62"], "charges_e": ["Hf +0.53"], "dipole_D": 1.94, "symmetry_number": 2}, "HOSiH2OSiH2OH": {"spin": "singlet", "reacting_bonds": ["H–O 0.97 Å, order 0.93", "H–O 0.96 Å, order 0.94"], "dipole_D": 2.44, "symmetry_number": 1}, "Hf(OSiH2OSiH2OH)(MeCp)(CH3)2": {"spin": "singlet", "reacting_bonds": ["Hf–O 2.00 Å, order 0.87", "H–O 0.97 Å, order 0.89"], "charges_e": ["Hf +0.64"], "dipole_D": 2.91, "symmetry_number": 1}, "MeCpH": {"spin": "singlet", "reacting_bonds": ["H–C 1.11 Å, order 0.92"], "dipole_D": 0.74, "symmetry_number": 1}}, "doubts": ["Some of these results are doubtful; see the notes after them."], "notes_on_the_results": {"doubts": ["In the product the new group has bent back and binds the metal again (Hf–O 2.48 Å, order 0.24), which lowers its enthalpy and entropy. A surface may not allow that, unless it's by a neighbouring group of the site itself.", "On the potential the singlet saddle's descent towards the reactants stops in a strained form, about 40 kJ/mol over them. The way between the two wasn't sought, so the barrier may be higher."]}, "run_times": ["search over shapes, conformers and spins, with the learned potential OrbMol-v2, 2 runs (32 to 35 atoms): 176 to 327 s each on 16 vCPUs (AMD EPYC, Intel Xeon).", "ωB97X-D3(BJ) relaxations and vibrations, and single points in four functionals, in PySCF, 2 runs (32 to 35 atoms): 4,568 to 8,554 s each on 16 vCPUs (AMD EPYC).", "search over shapes, conformers and spins, with the learned potential OrbMol-v2, 2 runs (11 to 14 atoms): 27 to 36 s each on 4 vCPUs (AMD EPYC, Intel Xeon).", "ωB97X-D3(BJ) relaxations and vibrations, and single points in four functionals, in PySCF (11 atoms): 267 s on 8 vCPUs (AMD EPYC).", "ωB97X-D3(BJ) relaxations and vibrations, and single points in four functionals, in PySCF (14 atoms): 354 s on 4 vCPUs (AMD EPYC).", "search for a reaction's path, with the learned potential OrbMol-v2 (46 atoms): 2,458 s on 16 vCPUs (AMD EPYC).", "ωB97X-D3(BJ) saddle search and vibrations, and single points in four functionals, in PySCF, 2 runs (46 atoms): 13,190 to 18,005 s each on 32 vCPUs (AMD EPYC).", "ωB97X-D3(BJ) relaxation of a complex, its vibrations, and single points in four functionals, in PySCF, 2 runs (46 atoms): 15,165 to 15,280 s each on 32 vCPUs (AMD EPYC).", "search for a reaction's path, with the learned potential OrbMol-v2 (46 atoms): 4,445 s on 32 vCPUs (AMD EPYC)."]}